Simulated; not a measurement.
{"material": "a (110) superlattice of perovskite SrTiO₃ and SrZrO₃, with 3 and 1 planes of cations in turn, stress-free", "wanted": "its energy against competing phases", "series": ["a (110) superlattice of perovskite SrTiO₃ and another oxide, with 3 and 1 planes of cations in turn, stress-free: that oxide changes", "a (110) superlattice of perovskite SrTiO₃ and SrZrO₃, stress-free: the number of planes of each changes", "a (hkl) superlattice of perovskite SrTiO₃ and SrZrO₃, with 3 and 1 planes of cations in turn, stress-free: the layers' plane changes"], "method": "Plane-wave PAW DFT in VASP 6.6.1 (a patched build, r10), at 0 K and without spin, in a neutral periodic cell, Sr₁₆Ti₁₂Zr₄O₄₈. It has a cutoff of 600 eV, mostly the GW potentials, a correction for Pulay stress, and 4 k-points, moved a quarter of a step off Γ. The learned potential PET-MAD searched for distortions from 34 shaken starts, and PBEsol relaxed its lowest 3 minima and went on from the lowest. Each functional relaxed the atoms and the lattice itself, and went on downhill wherever a vibration at Γ was unstable, alone or with a strain, whose stiffness was taken from the learned potential. So only distortions with this cell's period were tried. Each other phase has its own search and relaxations, in a cell and on a k-mesh of its own. HSE06's energies are for the r²SCAN+rVV10 structures, as PBEsol's on a fine k-mesh plus the hybrid's change from it on a coarse one.", "definitions": "A formula unit is that of the undoped host, SrTiO₃, with its share of any added or missing atoms. Energies have no zero-point or thermal part, and no surfaces. A cell's framework is the bonds of the cations on Ti's sites, up to 1.3 times each one's mean length. The cell counts as its phase while it keeps most of the ideal framework's bonds, gains few others, and keeps roughly its shape, so it may be tilted, distorted, or rebuilt around a dopant. Coordinations are Hoppe's effective ones. Other compounds of these elements, which weren't tried, may lie lower.", "known_errors": ["These energies have no check against measurements for such oxides.", "No superlattice has a check against measurements.", "In four cases, finer k-meshes moved these energies by up to 1.5 meV per formula unit (6% of that difference), and HSE06's by up to 4 meV (1% of that one).", "The learned potential slightly favours polar forms. Of the first 135 cells that were searched again from another seed, two ended lower, by 1 and 4 meV per formula unit. "], "a_formula_unit_could_split_into": {"perovskite SrTiO₃": 0.75, "perovskite SrZrO₃": 0.25}, "its energy over the compounds into which it could split, in meV per formula unit": {"r²SCAN+rVV10": 80.4, "PBEsol": 72.1, "LDA": 83.7, "HSE06": 74.0, "methods_agree_on_the_sign": "yes"}, "each_phase_in_r²SCAN+rVV10": {"perovskite": {"space_group": "P2_1", "a_b_c_A": [3.926, 3.968, 3.979], "volume_per_formula_unit_A3": 61.99, "mean_bond_A_and_coordination": {"Sr": [2.729, 10.4], "Ti": [1.948, 5.6], "Zr": [2.062, 6.0]}, "framework's_bonds": {"ideal": 96, "lost": 0, "new": 0}, "largest_shift_from_an_ideal_site_A": 0.43, "HSE06_gap_eV": 3.84}, "perovskite SrTiO₃": {"space_group": "Cc", "a_b_c_A": [3.899, 3.899, 3.894], "volume_per_formula_unit_A3": 59.2, "mean_bond_A_and_coordination": {"Sr": [2.743, 11.7], "Ti": [1.949, 5.9]}, "framework's_bonds": {"ideal": 24, "lost": 0, "new": 0}, "largest_shift_from_an_ideal_site_A": 0.13, "HSE06_gap_eV": 3.49}, "perovskite SrZrO₃": {"space_group": "Pnma", "a_b_c_A": [4.103, 4.103, 4.095], "volume_per_formula_unit_A3": 68.93, "mean_bond_A_and_coordination": {"Sr": [2.671, 7.8], "Zr": [2.097, 6.0]}, "framework's_bonds": {"ideal": 24, "lost": 0, "new": 0}, "largest_shift_from_an_ideal_site_A": 0.45, "HSE06_gap_eV": 5.35}}, "run_times": ["a search with the learned potential PET-MAD, 3 runs (20 to 80 atoms): 70 to 513 s each on 16 vCPUs (AMD EPYC, Intel Xeon).", "PBEsol relaxation in VASP, 11 runs (80 atoms): 866 to 1,790 s each on 32 vCPUs (AMD EPYC, Intel Xeon).", "PBEsol forces on displaced atoms in VASP, 16 runs (80 atoms): 2,610 to 4,540 s each on 32 vCPUs (AMD EPYC, Intel Xeon).", "r²SCAN+rVV10 relaxation in VASP, 2 runs (80 atoms): 2,372 to 2,805 s each on 32 vCPUs (AMD EPYC).", "PBEsol permittivity and Born charges by perturbation theory in VASP, 2 runs (80 atoms): 11,563 to 20,277 s each on 32 vCPUs (AMD EPYC).", "r²SCAN+rVV10 forces on displaced atoms in VASP, 17 runs (80 atoms): 1,577 to 3,364 s each on 32 vCPUs (AMD EPYC, Intel Xeon).", "r²SCAN+rVV10 relaxation under constant forces in VASP, 2 runs (80 atoms): 4,158 to 6,848 s each on 32 vCPUs (AMD EPYC).", "r²SCAN+rVV10 levels on a fine mesh in VASP (80 atoms): 2,464 s on 32 vCPUs (Intel Xeon).", "PBEsol relaxation under constant forces in VASP, 2 runs (80 atoms): 946 to 1,575 s each on 32 vCPUs (AMD EPYC, Intel Xeon).", "PBEsol levels on a fine mesh in VASP, 2 runs (80 atoms): 1,483 to 1,500 s each on 32 vCPUs (AMD EPYC, Intel Xeon).", "LDA relaxation in VASP, 2 runs (80 atoms): 822 to 1,383 s each on 32 vCPUs (AMD EPYC).", "LDA forces on displaced atoms in VASP, 5 runs (80 atoms): 1,272 to 2,655 s each on 32 vCPUs (AMD EPYC, Intel Xeon).", "LDA permittivity and Born charges by perturbation theory in VASP (80 atoms): 11,338 s on 32 vCPUs (AMD EPYC).", "LDA relaxation under constant forces in VASP, 3 runs (80 atoms): 1,244 to 1,389 s each on 32 vCPUs (AMD EPYC, Intel Xeon).", "LDA levels on a fine mesh in VASP (80 atoms): 1,375 s on 32 vCPUs (AMD EPYC).", "HSE06 single point in VASP, 3 runs (20 to 80 atoms): 371 to 3,105 s each on 32 vCPUs (AMD EPYC).", "dielectric-dependent hybrid single point in VASP (80 atoms): 1,564 s on 32 vCPUs (AMD EPYC).", "PBEsol relaxation in VASP, 4 runs (20 atoms): 110 to 316 s each on 16 vCPUs (AMD EPYC).", "PBEsol forces on displaced atoms in VASP, 4 runs (20 atoms): 511 to 1,289 s each on 16 vCPUs (AMD EPYC, Intel Xeon).", "r²SCAN+rVV10 relaxation in VASP, 3 runs (20 atoms): 293 to 1,237 s each on 16 vCPUs (AMD EPYC).", "PBEsol permittivity and Born charges by perturbation theory in VASP, 2 runs (20 atoms): 721 to 1,308 s each on 16 vCPUs (AMD EPYC).", "r²SCAN+rVV10 forces on displaced atoms in VASP, 5 runs (20 atoms): 593 to 840 s each on 16 vCPUs (AMD EPYC, Intel Xeon).", "LDA relaxation in VASP, 2 runs (20 atoms): 265 to 856 s each on 16 vCPUs (AMD EPYC).", "LDA forces on displaced atoms in VASP, 4 runs (20 atoms): 135 to 689 s each on 16 vCPUs (AMD EPYC).", "PBEsol levels on a fine mesh in VASP, 2 runs (20 atoms): 176 to 223 s each on 16 vCPUs (AMD EPYC)."]}